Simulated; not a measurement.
{"reaction": "NiCl2 + Si2Cl6 → Ni(SiCl3)Cl + SiCl4", "what": "Silylation in the gas: Cl on Ni changes places with SiCl3 on the Si of Si2Cl6.", "about": "One reaction of two uncharged molecules in the gas. The first is a precursor for atomic layer or chemical vapour deposition, a fragment of one or the product of its earlier exchanges, and the other a co-reactant, etchant, by-product or radical that it may meet. Such reactions run where doses overlap, and are only analogues of those on a surface. The reaction was listed by rule, so the same pair may react faster in another way, and its molecules may never have been made. Each is taken as a monomer, though some, such as BH3 and many of Al's, dimerise. Formulas show which atoms are joined, and no multiple bonds.", "method": {"program": "PySCF 2.15.1, in Gaussian basis sets with density fitting. Elements beyond Kr have scalar-relativistic core potentials, and lighter ones no relativity.", "search": "The learned potential OrbMol-v2 searched each molecule's shapes, conformers and spins. It sought the path from random guesses with the bonds half made, and by drawing the free molecules together, and followed each saddle down on both sides. Isomers of one complex are taken to interconvert freely.", "structures": "The lowest few forms of each molecule and the lowest path's saddles were relaxed in ωB97X-D3(BJ), in def2-TZVP with def2-SVP on C and H. So were that path's intermediates, and the reactants' complex and the deepest one where the potential binds them by over 34 kJ/mol, in one whole spin. That functional also gave the harmonic vibrations (by finite differences), the dipoles, the Mayer bond orders and the Hirshfeld charges, whose free atoms are spherical, spin-restricted Hartree–Fock ones.", "energies": "Single points on those structures in def2-TZVPD, with no counterpoise correction. ωB97M-V is the main method, and each molecule has the spin that is lowest in it. Open shells are unrestricted, and so is a singlet saddle, pair's complex or molecule with a partly filled d shell, where ωB97X-D3(BJ) finds that lower. Those states were tested for stability only in that functional, from which the others start. The d⁰ molecules of Cr, Ru and Os were tested too, unless a doubt says otherwise, but are taken as open shells only where all four functionals prefer that by 8 kJ/mol or more, since exact exchange favours it. Other singlet molecules are restricted and untested. r²SCAN has no exact exchange, and usually puts barriers too low. Spin–orbit coupling is left out, but for the levels of free O, OH and halogen atoms, which are from separate first-order PBE0 runs in our DFT code.", "CCSD(T)": "On restricted Hartree–Fock orbitals with a frozen core, in def2-TZVPP, plus MP2's change on going to def2-QZVPP. It isn't extrapolated to a complete basis. Transition metals' outer s and p shells, and the d shells of Ga to Br and In to I, are correlated in these valence bases with no counterpoise correction, which overbinds their saddles and complexes (by up to 26 kJ/mol, or 39%, in a few tests in MP2).", "thermal_terms": "Ideal gases at 1 bar, of rigid rotors with unscaled harmonic vibrations, each in one conformer. The entropy of modes under about 100 cm⁻¹ is damped by Grimme's formula. All the methods share these terms.", "rates": "Transition-state theory from the free reactants over each saddle, with Eckart's tunnelling. That is in series with their meeting, as hard spheres 5 Å across, and with the products' parting, by detailed balance with such a meeting (or for a single product, with its falling apart at kT/h). They're forward rates, in the limit of high pressure, with any complex in a steady state. An error of 10 kJ/mol changes one eightfold at 300 °C. The shared entropies' error can be tenfold too, and isn't in the spread."}, "known_errors": ["Against measurements on small molecules, ωB97M-V missed three of our five marks. Its reaction enthalpies are off by 7 kJ/mol on average (8%) in 27 cases with no transition metal, which passed, and by 20 (24%) in 14 with one, which missed. Its 16 rates of abstraction are off threefold on average, which passed. Its 12 other rates are off twentyfold, and their changes between like cases by 106%, which missed. The worst are its only two of transition metals: Ti(NMe2)4 with NH3 is ten million times too slow, for no known reason, and Fe(CO)4 with H2, which changes spin, 20,000 times too fast. Its 20 activation energies are off by 7 kJ/mol (42%), which missed. In that order CCSD(T), which lacks that Ti case, is off by 6%, 16%, elevenfold, eightfold and 21%. Four more cases have no calculated rate. Nearly all the rates are of silanes and germanes, and none is of Mo, W, Ru, Rh or Ir, nor of an exchange between centres, a silylation, an addition to an oxo or a transfer of O.", "In 47 random cases with a rate, most of them small, a separate search from other random starts gave one over ten times higher in 1 (2%), by 300,000 times, and over ten times lower in 2.", "DFT refines only the potential's lowest saddle for a stage, unless that fails. "], "molecules": {"NiCl2": {"spin": "triplet", "reacting_bonds": ["Ni–Cl 2.07 Å, order 1.15"], "charges_e": ["Ni +0.41"], "dipole_D": 0.01, "symmetry_number": 2}, "Si2Cl6": {"spin": "singlet", "reacting_bonds": ["Si–Si 2.31 Å, order 0.90"], "charges_e": ["Si +0.24"], "dipole_D": 0.0, "symmetry_number": 6}, "Ni(SiCl3)Cl": {"spin": "singlet", "other_spins_over_it_kJ_mol": {"triplet": {"ωB97M-V": 20.5, "PW6B95-D3(BJ)": 19.5, "PBE0-D3(BJ)": 12.8, "r²SCAN-D4": 41.4}}, "reacting_bonds": ["Ni–Si 2.06 Å, order 1.08"], "charges_e": ["Ni +0.05"], "dipole_D": 3.25, "symmetry_number": 1}, "SiCl4": {"spin": "singlet", "reacting_bonds": ["Si–Cl 2.02 Å, order 1.25"], "charges_e": ["Si +0.34"], "dipole_D": 0.01, "symmetry_number": 12}}, "reaction_enthalpy_at_298_K_kJ_mol": {"ωB97M-V": 4.6, "PW6B95-D3(BJ)": 6.7, "PBE0-D3(BJ)": 20.2, "r²SCAN-D4": -11.1, "CCSD(T)": -31.6, "range": "51.8 kJ/mol, 349% of their mean size", "signs": "differ"}, "of_which_zero_point_kJ_mol": 1.5, "reaction_entropy_at_298_K_J_mol_K": 1.9, "ωB97M-V_reaction_free_energy_at_1_bar_kJ_mol": {"100 °C": 3.0, "200 °C": 1.6, "300 °C": 0.0, "400 °C": -1.7}, "paths": [{"whole_spin": "singlet", "tries": 192, "path": "The lowest found. A lower one may exist.", "stages": [{"imaginary_mode_cm-1": "121i", "enthalpy_over_the_free_reactants_at_298_K_kJ_mol": {"ωB97M-V": 89.5, "PW6B95-D3(BJ)": 70.8, "PBE0-D3(BJ)": 82.9, "r²SCAN-D4": 58.4, "range": "31.1 kJ/mol, 41% of their mean size", "signs": "agree"}, "of_which_zero_point_kJ_mol": 2.7, "entropy_at_298_K_J_mol_K": -186.0, "parting": ["Ni–Cl 2.14 Å, order 0.96", "Si–Si 2.62 Å, order 0.49"], "forming": ["Ni–Si 2.36 Å, order 0.45", "Si–Cl 3.26 Å, order 0.05"], "other_bonds_between_the_two": ["Ni–Si 2.36 Å, order 0.45", "Ni–Cl 2.60 Å, order 0.23", "Ni–Cl 2.60 Å, order 0.24"], "charge_on_the_first_reactants_atoms_e": -0.33, "spin_on_them": -0.09, "structure_Å": "Ni 0.00 0.00 0.00; Cl -0.09 1.27 1.71; Cl 0.32 -1.31 -1.66; Cl -3.24 -1.81 -1.07; Si -2.24 -0.70 0.27; Cl -1.05 -1.95 1.37; Cl -3.56 0.17 1.51; Si -1.53 1.34 -1.21; Cl -2.63 2.81 -0.40; Cl 0.36 2.06 -1.54; Cl -2.32 0.82 -2.98"}]}, {"whole_spin": "triplet", "tries": 216, "path": "The lowest found. A lower one may exist.", "stages": [{"imaginary_mode_cm-1": "66i", "enthalpy_over_the_free_reactants_at_298_K_kJ_mol": {"ωB97M-V": 70.4, "PW6B95-D3(BJ)": 52.7, "PBE0-D3(BJ)": 63.2, "r²SCAN-D4": 50.7, "range": "19.7 kJ/mol, 33% of their mean size", "signs": "agree"}, "of_which_zero_point_kJ_mol": 2.3, "entropy_at_298_K_J_mol_K": -168.5, "parting": ["Ni–Cl 2.39 Å, order 0.44", "Si–Si 2.74 Å, order 0.39"], "forming": ["Ni–Si 2.35 Å, order 0.56", "Si–Cl 2.17 Å, order 0.89"], "other_bonds_between_the_two": ["Ni–Cl 2.48 Å, order 0.34", "Ni–Si 2.57 Å, order 0.29", "Ni–Cl 2.48 Å, order 0.31"], "charge_on_the_first_reactants_atoms_e": -0.17, "spin_on_them": 1.68, "structure_Å": "Ni 0.00 0.00 0.00; Cl 1.25 1.72 0.11; Cl -0.98 -1.91 -1.05; Cl -2.18 1.19 0.03; Si -1.77 -0.23 1.53; Cl -3.45 -1.38 1.57; Cl -1.55 0.77 3.27; Si -0.20 -2.40 0.91; Cl -0.61 -2.55 2.93; Cl -0.09 -4.40 0.51; Cl 1.71 -1.64 0.73"}], "lowest_complexes_found": [{"what": "the reactants' complex", "enthalpy_over_the_free_reactants_at_298_K_kJ_mol": {"ωB97M-V": -40.0, "PW6B95-D3(BJ)": -41.9, "PBE0-D3(BJ)": -38.1, "r²SCAN-D4": -29.5, "range": "12.4 kJ/mol, 33% of their mean size", "signs": "agree"}, "entropy_at_298_K_J_mol_K": -158.4, "parting": ["Ni–Cl 2.20 Å, order 0.77", "Si–Si 2.33 Å, order 0.89"], "forming": ["Ni–Si 3.41 Å, order 0.02", "Si–Cl 3.13 Å, order 0.12"], "other_bonds_between_the_two": ["Ni–Cl 2.43 Å, order 0.37", "Ni–Cl 2.43 Å, order 0.37"], "charge_on_the_first_reactants_atoms_e": -0.28, "spin_on_them": 1.89}]}], "rates": {"whole_spin": "triplet", "°C": [100, 200, 300, 400], "log10_rate_constant_cm3_per_molecule_and_s": {"ωB97M-V": [-25.0, -22.7, -21.1, -20.0], "PW6B95-D3(BJ)": [-22.5, -20.7, -19.5, -18.6], "PBE0-D3(BJ)": [-24.0, -21.9, -20.5, -19.4], "r²SCAN-D4": [-22.3, -20.5, -19.3, -18.5], "range": [2.7, 2.2, 1.8, 1.5]}, "ωB97M-V_log10_chance_per_collision": [-15.4, -13.1, -11.6, -10.5], "ωB97M-V_limited_at_300_°C_by": "a saddle", "ωB97M-V_tunnelling_factor_at_the_highest_saddle": [1.0, 1.0, 1.0, 1.0]}, "doubts": ["Some of these results are doubtful; see the notes after them."], "notes_on_the_results": {"doubts": ["CCSD(T) is unsure for Ni(SiCl3)Cl, whose T1 diagnostic is 0.050.", "The singlet saddle mixes spins (⟨S²⟩ is 0.68 in ωB97M-V, for 0), so one determinant describes it poorly, and nothing was projected out.", "The rate is the triplet path's, which the products in their lowest spins can reach only by a change of spin. That crossing wasn't calculated, and can make it far slower, unless they can first form in that spin at little cost.", "In the product an atom bridges the metal and a Si (Si–Cl 2.16 Å, order 0.86), which its formula doesn't show."]}, "run_times": ["search over shapes, conformers and spins, with the learned potential OrbMol-v2, 4 runs (3 to 8 atoms): 10 to 26 s each on 4 vCPUs (AMD EPYC, Intel Xeon).", "ωB97X-D3(BJ) relaxations and vibrations, and single points in four functionals, in PySCF, 2 runs (3 to 6 atoms): 596 to 3,183 s each on 16 vCPUs (AMD EPYC).", "ωB97X-D3(BJ) relaxations and vibrations, and single points in four functionals, in PySCF, 2 runs (5 to 8 atoms): 105 to 576 s each on 8 vCPUs (AMD EPYC).", "search for a reaction's path, with the learned potential OrbMol-v2, 4 runs (11 atoms): 196 to 407 s each on 16 vCPUs (AMD EPYC, Intel Xeon).", "ωB97X-D3(BJ) saddle search and vibrations, and single points in four functionals, in PySCF, 2 runs (11 atoms): 13,286 to 20,796 s each on 16 vCPUs (AMD EPYC).", "ωB97X-D3(BJ) relaxation of a complex, its vibrations, and single points in four functionals, in PySCF (11 atoms): 13,334 s on 16 vCPUs (Intel Xeon).", "CCSD(T) in a triple-zeta basis, and MP2 in that and a quadruple-zeta one, in PySCF, 2 runs (3 to 5 atoms): 164 to 410 s each on 8 vCPUs (AMD EPYC).", "CCSD(T) in a triple-zeta basis, and MP2 in that and a quadruple-zeta one, in PySCF, 2 runs (6 to 8 atoms): 907 to 1,452 s each on 16 vCPUs (AMD EPYC)."]}